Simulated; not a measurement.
{"material": "Fm-3m Au(110) on Ia-3 Sc₂O₃(110)", "family": "metals on semiconductors and insulators", "design": {"substrate": "Sc2O3", "film": "Au", "fit": 1}, "method": "One abrupt interface between two stoichiometric slabs in vacuum, at 0 K, with the film strained to the substrate. Indices are on the axes of each space group's standard setting. Each crystal was relaxed beforehand in r²SCAN+rVV10 in VASP. The learned potential PET-MAD ranked its faces and endings, and with D3 chose the arrangement, and but for magnetic metals and some other magnets set the film's thinning and inner displacements and each slab's far face, which DFT holds as they are. r²SCAN+rVV10 in our DFT code (PAW, 480 eV, dipole correction) relaxed up to 6 Å on each side of the interface, and the same atoms of each slab alone, for up to three pairs of endings. The values are those of the pair with the highest work of separation less the cost of its two cuts, which is the potential's less what the bare slabs gain in DFT. Band edges are those of the unstrained bulk crystals in HSE06, plus any spin–orbit shift from r²SCAN in VASP, lined up by the atoms' potentials in each slab's middle, and followed to the interface along any field there.", "check_against_measurements": {"summary": "The barriers were compared with published measurements on 249 pairs, whatever face was measured and with a pair's two barriers related by its measured gap, and were 0.45 eV off for electrons and 0.53 for holes (root mean square), with the largest misses on wide gaps. Their differences between two substrates under one metal beat predicting none, though for electrons only narrowly without the gaps of over 5 eV, but those between two metals on one substrate didn't: they were 0.44 eV off against 0.38, though 70% of those measured at 0.2 eV or more had the right sign. The works were compared with those of 62 pairs, mostly from liquid drops on ceramics or glass and then raised by 28% (the median by which the solid metals' calculated surface energies exceed their liquids' measured surface tensions), and were 0.76 J/m² too high on average, most of all on nitrides, SiC and diamond, and their differences were worse than predicting none (1.04 against 0.54 J/m²). The dipole is unchecked. Where two metals' barriers were calculated to differ by 0.65 eV or more, the measured difference was typically a third of that, so a ranking of metals is the calculation's, and may not hold in real contacts. The 25 electron barriers that were calculated at 0.6 eV or less, with 1.5 eV or more for holes, were 0.5 eV too low on average. About a fifth of the library was added after this comparison: most of its magnets, ordered alloys and semimetals, every crystal of over 24 atoms, and those with Pr, Nd or a noble gas. Eleven electron barriers with those metals, seven of them Cr's, were then 0.77 eV off, or 0.43 without Cr on BN, which was 2.2 eV too low. Three more were stopped unfinished.", "properties": {"electron barrier": {"bar": "missed, with an error in a change of substrate of 0.63 eV, against a bar of 0.40 and 1.31 for predicting no change", "least_change_taken_as_resolved": "0.65 eV"}, "hole barrier": {"bar": "missed, with an error in a change of substrate of 0.80 eV, against a bar of 0.40 and 1.71 for predicting no change", "least_change_taken_as_resolved": "0.8 eV"}}, "failed": {"a barrier's change between two metals on one substrate": "an error of 0.44 eV, against a bar of 0.40 and 0.38 for predicting no change", "work of separation": "an error in a change of 1.04 J/m², against a bar of 0.45 and 0.54 for predicting no change"}}, "known_limit": "Against measurements of liquid metals on crystals with a gap, this method's works of separation did worse than predicting no change. They are those of ideal, clean faces, and can be many times the measured ones, above all on diamond, SiC and nitrides.", "warnings": ["Only those faces of Sc₂O₃ that have small cells were tried, so it may have one of lower energy.", "Nothing tests how far the two crystals would react in time, or whether this interface could be grown. Other faces, endings or oxygen contents can give very different values."], "substrate": {"formula": "Sc2O3", "space_group": "Ia-3", "lattice_lengths_A": [9.841, 9.841, 9.841], "face": "(110)", "cells_in_the_ending": 1, "outer_planes_before_relaxing": "Sc₃O₃, ScO₃ at 0.4 Å, ScO₃ at 1.8 Å, Sc₃O₂ at 2.1 Å", "on_the_relaxed_bare_face": "each element's outermost atom lies at a depth of 0.0 Å for O and 0.1 Å for Sc", "hse06_gap_eV": 5.69, "r2scan_rvv10_gap_without_spin_orbit_coupling_eV": 4.42, "spin_orbit_coupling_included": false, "bare_ionisation_energy_eV": 6.5, "bare_electron_affinity_eV": 0.82}, "film": {"formula": "Au", "space_group": "Fm-3m", "lattice_lengths_A": [4.112, 4.112, 4.112], "face": "(110)", "cells_in_the_ending": 1, "outer_planes_before_relaxing": "Au, Au at 1.5 Å, Au at 2.9 Å", "note": "The lattice lengths are the unstrained crystal's, and the bare levels the strained film's.", "bare_work_function_eV": 5.06}, "fit": "6 cells of Au(110) on 1 of Sc₂O₃(110), with [1-14] along [1-1-1], in 68.5 Å² and 168 atoms; the film is strained by −2.3% and −2.3% in the plane and +3.7% along its normal", "values": {"electron_barrier_eV": 2.75, "hole_barrier_eV": 2.94, "work_of_separation_J_per_m2": 0.96, "shortest_distance_across_A": 2.23, "interface_dipole_eV": 1.49}, "standard_errors": {}, "definitions": {"electron_barrier_eV": "The substrate's conduction edge less the Fermi level.", "hole_barrier_eV": "The Fermi level less the substrate's valence edge.", "work_of_separation_J_per_m2": "The energy to part the interface into two relaxed slabs, with the film still strained.", "shortest_distance_across_A": "The shortest distance between an atom of the substrate and one of the film.", "interface_dipole_eV": "How far joining raises the film's levels against the substrate's, from where a common vacuum level puts them."}, "search": ["the learned potential PET-MAD, with D3's dispersion, relaxed 32 placings of 2 pairs of endings, and has a work of separation of 1.01 J/m² for this one", "Sc₂O₃ ends, before relaxing and in one cell of its face, in Sc₃O₃, ScO₃ at 0.4 Å, ScO₃ at 1.8 Å, Sc₃O₂ at 2.1 Å"], "other_endings": ["in the same DFT with Sc₂O₃ ending in ScO₃, Sc₃O₂ at 0.4 Å, O at 0.6 Å, Sc₃O₃ at 2.0 Å, which ranks 0.04 J/m² behind: electron barrier 2.77 eV, hole barrier 2.92 eV, dipole +1.32 eV and work of separation 0.93 J/m², with a bare ionisation energy of 6.65 eV for Sc₂O₃ and Au–O nearest across (its joined cell's furthest atom, of O, moved 0.32 Å)"], "bonding": "shortest distance across 2.23 Å (Au–O, the film's atom first); contacts within 1.17 times their covalent radii and 0.7 Å of both atoms' shortest: Au–O 2.9 per nm² at 2.23–2.27 Å, Au–Sc 7.3 per nm² at 2.77–3.38 Å", "structure": {"cell_A": [[8.523, 0.0, 0.0], [-2.841, 8.035, 0.0], [0.0, 0.0, 46.08]], "symbols": "O Sc O O Sc Sc O Sc O O Sc O O O Sc Sc O O O Sc O Sc O O Sc Sc O Sc O O Sc O O O Sc Sc O O O Sc O Sc O O Sc Sc O Sc O O Sc O O O Sc Sc O O O Sc O Sc O O Sc Sc O Sc O O Sc O O O Sc Sc O O O Sc O Sc O O Sc Sc O Sc O O Sc O O O Sc Sc O O O Sc O Sc O O Sc Sc O Sc O O Sc O O O Sc Sc O O O Sc Au Au Au Au Au Au Au Au Au Au Au Au Au Au Au Au Au Au Au Au Au Au Au Au Au Au Au Au Au Au Au Au Au Au Au Au Au Au Au Au Au Au Au Au Au Au Au Au", "substrate_atoms": 120, "positions_from_the_learned_potential_A": [[5.07, 3.94, 6.99], [1.15, 2.23, 7.24], [7.68, 1.97, 7.07], [2.6, 6.44, 7.2], [1.4, 8.0, 7.42], [7.05, 4.0, 7.41], [3.16, 1.71, 7.22], [4.49, 5.79, 7.58], [-1.93, 6.01, 7.57], [0.7, 4.11, 7.55], [4.39, 2.84, 8.58], [0.42, 7.02, 8.82], [0.93, 1.19, 8.9], [5.23, 0.88, 8.87], [7.3, 1.27, 8.97], [1.64, 5.3, 8.89], [4.75, 7.26, 9.13], [6.46, 3.25, 9.18], [3.64, 4.73, 9.12], [-1.66, 7.12, 9.22], [0.83, 4.02, 10.38], [4.04, 0.14, 10.52], [3.5, 2.23, 10.45], [6.35, 5.68, 10.66], [1.42, 2.01, 10.75], [4.25, 6.02, 10.74], [2.17, 6.35, 10.78], [-1.21, 3.86, 10.98], [7.85, 1.78, 10.98], [-0.8, 8.02, 11.05], [1.62, 4.88, 12.2], [4.86, 7.31, 12.29], [4.86, 0.72, 12.29], [3.78, 4.79, 12.36], [4.06, 2.73, 12.45], [-1.62, 6.74, 12.45], [6.09, 3.15, 12.54], [1.9, 2.82, 12.61], [-0.41, 5.01, 12.61], [6.9, 1.15, 12.7], [-0.67, 7.93, 13.87], [4.06, 6.17, 13.94], [1.9, 5.99, 13.94], [-0.41, 2.16, 14.12], [-1.42, 4.02, 14.19], [4.26, 0.0, 14.19], [6.09, 5.88, 14.26], [1.62, 1.87, 14.44], [3.78, 2.05, 14.44], [6.35, 0.1, 14.51], [-1.22, 6.89, 15.68], [6.09, 3.02, 15.77], [3.78, 5.22, 15.77], [-0.41, 4.89, 15.84], [1.62, 5.31, 15.93], [7.31, 1.29, 15.93], [1.9, 3.25, 16.02], [0.82, 7.31, 16.09], [0.82, 0.73, 16.09], [4.06, 3.16, 16.18], [3.66, 8.03, 17.35], [6.9, 4.16, 17.42], [-2.17, 6.26, 17.42], [3.51, 1.68, 17.59], [4.26, 6.03, 17.67], [1.42, 2.01, 17.67], [-0.67, 2.34, 17.74], [1.62, 7.89, 17.92], [2.17, 5.8, 17.92], [4.86, 4.02, 17.99], [7.31, 0.86, 19.16], [2.02, 3.29, 19.24], [-0.82, 4.74, 19.25], [0.94, 0.77, 19.32], [-1.62, 6.74, 19.41], [4.06, 2.73, 19.41], [0.41, 7.17, 19.5], [4.74, 6.84, 19.57], [5.27, 1.0, 19.57], [1.22, 5.17, 19.66], [5.01, 3.92, 20.83], [1.22, 2.15, 20.9], [7.58, 1.97, 20.9], [2.43, 6.17, 21.07], [4.26, 0.0, 21.15], [-1.42, 4.02, 21.15], [3.25, 1.86, 21.22], [4.46, 5.88, 21.4], [-1.9, 6.07, 21.4], [0.67, 4.12, 21.47], [4.47, 2.88, 22.62], [0.4, 7.03, 22.72], [0.95, 1.17, 22.71], [5.27, 0.87, 22.79], [7.3, 1.28, 22.85], [1.64, 5.3, 22.86], [4.74, 7.26, 22.96], [6.51, 3.3, 23.04], [3.66, 4.75, 23.03], [-1.64, 7.17, 23.1], [0.85, 3.99, 24.31], [4.05, 0.11, 24.35], [3.47, 2.2, 24.31], [6.34, 5.72, 24.56], [1.4, 1.98, 24.62], [4.23, 6.02, 24.68], [2.16, 6.34, 24.67], [-1.23, 3.89, 24.89], [7.86, 1.76, 24.81], [-0.83, 8.03, 24.99], [1.67, 4.8, 26.02], [4.89, 7.32, 26.25], [4.89, 0.74, 26.08], [3.72, 4.68, 26.09], [4.07, 2.69, 26.21], [-1.66, 6.76, 26.25], [6.09, 3.09, 26.25], [1.92, 2.76, 26.49], [-0.32, 5.24, 26.41], [6.78, 1.1, 26.37], [1.53, 7.59, 39.09], [5.8, 1.56, 37.72], [1.54, 7.59, 36.13], [5.8, 1.56, 34.63], [1.53, 7.56, 33.12], [5.79, 1.55, 31.72], [1.52, 7.56, 30.05], [5.75, 1.59, 28.89], [6.27, 6.25, 39.09], [2.01, 0.22, 37.72], [6.27, 6.25, 36.13], [2.01, 0.22, 34.63], [6.28, 6.24, 33.1], [2.01, 0.22, 31.61], [6.27, 6.26, 30.02], [2.01, 0.21, 28.64], [2.48, 4.91, 39.09], [3.9, 6.92, 37.72], [2.48, 4.91, 36.13], [3.91, 6.91, 34.63], [2.48, 4.9, 33.09], [3.91, 6.91, 31.58], [2.47, 4.89, 29.98], [3.85, 6.91, 28.57], [7.22, 3.57, 39.09], [0.11, 5.58, 37.72], [7.22, 3.57, 36.13], [0.12, 5.57, 34.63], [7.24, 3.58, 33.11], [0.12, 5.58, 31.54], [-1.26, 3.58, 30.04], [0.16, 5.6, 28.58], [3.43, 2.23, 39.09], [4.85, 4.24, 37.72], [3.43, 2.23, 36.13], [4.85, 4.24, 34.63], [3.41, 2.24, 33.11], [4.86, 4.24, 31.59], [3.36, 2.25, 30.06], [4.87, 4.26, 28.68], [8.16, 0.9, 39.09], [1.06, 2.9, 37.72], [8.16, 0.89, 36.13], [1.06, 2.9, 34.63], [8.18, 0.89, 33.11], [1.05, 2.9, 31.55], [8.16, 0.87, 30.05], [0.92, 2.79, 28.48]], "relaxed_positions_A": [[5.07, 3.94, 6.99], [1.15, 2.23, 7.24], [7.68, 1.97, 7.07], [2.6, 6.44, 7.2], [1.4, 8.0, 7.42], [7.05, 4.0, 7.41], [3.16, 1.71, 7.22], [4.49, 5.79, 7.58], [-1.93, 6.01, 7.57], [0.7, 4.11, 7.55], [4.39, 2.84, 8.58], [0.42, 7.02, 8.82], [0.93, 1.19, 8.9], [5.23, 0.88, 8.87], [7.3, 1.27, 8.97], [1.64, 5.3, 8.89], [4.75, 7.26, 9.13], [6.46, 3.25, 9.18], [3.64, 4.73, 9.12], [-1.66, 7.12, 9.22], [0.83, 4.02, 10.38], [4.04, 0.14, 10.52], [3.5, 2.23, 10.45], [6.35, 5.68, 10.66], [1.42, 2.01, 10.75], [4.25, 6.02, 10.74], [2.17, 6.35, 10.78], [-1.21, 3.86, 10.98], [7.85, 1.78, 10.98], [-0.8, 8.02, 11.05], [1.62, 4.88, 12.2], [4.86, 7.31, 12.29], [4.86, 0.72, 12.29], [3.78, 4.79, 12.36], [4.06, 2.73, 12.45], [-1.62, 6.74, 12.45], [6.09, 3.15, 12.54], [1.9, 2.82, 12.61], [-0.41, 5.01, 12.61], [6.9, 1.15, 12.7], [-0.67, 7.93, 13.87], [4.06, 6.17, 13.94], [1.9, 5.99, 13.94], [-0.41, 2.16, 14.12], [-1.42, 4.02, 14.19], [4.26, 0.0, 14.19], [6.09, 5.88, 14.26], [1.62, 1.87, 14.44], [3.78, 2.05, 14.44], [6.35, 0.1, 14.51], [-1.22, 6.89, 15.68], [6.09, 3.02, 15.77], [3.78, 5.22, 15.77], [-0.41, 4.89, 15.84], [1.62, 5.31, 15.93], [7.31, 1.29, 15.93], [1.9, 3.25, 16.02], [0.82, 7.31, 16.09], [0.82, 0.73, 16.09], [4.06, 3.16, 16.18], [3.66, 8.03, 17.35], [6.9, 4.16, 17.42], [-2.17, 6.26, 17.42], [3.51, 1.68, 17.59], [4.26, 6.03, 17.67], [1.42, 2.01, 17.67], [-0.67, 2.34, 17.74], [1.62, 7.89, 17.92], [2.17, 5.8, 17.92], [4.86, 4.02, 17.99], [7.31, 0.86, 19.16], [2.02, 3.29, 19.24], [-0.82, 4.74, 19.25], [0.94, 0.77, 19.32], [-1.62, 6.74, 19.41], [4.06, 2.73, 19.41], [0.41, 7.17, 19.5], [4.74, 6.84, 19.57], [5.27, 1.0, 19.57], [1.22, 5.17, 19.66], [5.01, 3.92, 20.83], [1.22, 2.15, 20.9], [7.58, 1.97, 20.9], [2.43, 6.17, 21.07], [4.26, 0.0, 21.15], [-1.42, 4.02, 21.15], [3.25, 1.86, 21.22], [4.46, 5.88, 21.4], [-1.9, 6.07, 21.4], [0.67, 4.12, 21.47], [4.47, 2.88, 22.63], [0.4, 7.03, 22.71], [0.94, 1.18, 22.71], [5.27, 0.87, 22.78], [7.3, 1.29, 22.86], [1.64, 5.31, 22.87], [4.74, 7.27, 22.97], [6.51, 3.31, 23.04], [3.66, 4.75, 23.03], [-1.65, 7.17, 23.1], [0.85, 4.0, 24.31], [4.05, 0.12, 24.36], [3.46, 2.21, 24.31], [6.33, 5.73, 24.56], [1.41, 1.99, 24.61], [4.22, 6.02, 24.68], [2.16, 6.35, 24.67], [-1.23, 3.9, 24.9], [7.86, 1.77, 24.82], [-0.84, 8.03, 25.0], [1.67, 4.81, 26.02], [4.88, 7.33, 26.26], [4.9, 0.75, 26.08], [3.72, 4.67, 26.07], [4.06, 2.69, 26.22], [-1.67, 6.76, 26.26], [6.09, 3.1, 26.26], [1.92, 2.77, 26.49], [-0.32, 5.25, 26.42], [6.78, 1.13, 26.39], [1.53, 7.58, 39.07], [5.79, 1.55, 37.7], [1.54, 7.58, 36.11], [5.8, 1.54, 34.61], [1.53, 7.54, 33.09], [5.79, 1.53, 31.73], [1.55, 7.53, 30.06], [5.76, 1.57, 28.93], [6.27, 6.24, 39.07], [2.01, 0.21, 37.7], [6.27, 6.24, 36.11], [2.01, 0.21, 34.61], [6.27, 6.23, 33.07], [2.02, 0.21, 31.62], [6.28, 6.23, 30.04], [2.03, 0.17, 28.67], [2.48, 4.9, 39.07], [3.9, 6.91, 37.7], [2.48, 4.9, 36.11], [3.91, 6.9, 34.61], [2.49, 4.89, 33.06], [3.92, 6.9, 31.55], [2.49, 4.87, 29.95], [3.9, 6.9, 28.57], [7.21, 3.56, 39.07], [0.11, 5.57, 37.7], [7.22, 3.56, 36.11], [0.12, 5.56, 34.61], [7.24, 3.57, 33.09], [0.14, 5.56, 31.55], [-1.24, 3.57, 30.05], [0.17, 5.57, 28.61], [3.43, 2.22, 39.07], [4.85, 4.23, 37.7], [3.43, 2.22, 36.11], [4.85, 4.22, 34.61], [3.41, 2.23, 33.08], [4.87, 4.22, 31.58], [3.37, 2.23, 30.06], [4.89, 4.24, 28.68], [8.16, 0.88, 39.07], [1.06, 2.89, 37.7], [8.16, 0.88, 36.11], [1.06, 2.88, 34.61], [8.19, 0.88, 33.07], [1.07, 2.89, 31.53], [8.18, 0.86, 30.03], [0.96, 2.76, 28.5]], "largest_force_eV_per_A": 0.061}, "run_times": ["structure search with the learned potential PET-MAD and D3 (168 atoms): 320 s on 16 vCPUs (AMD EPYC).", "r²SCAN+rVV10 potentials and edges of a bulk crystal in our DFT code (40 atoms): 10 s on 16 vCPUs (Intel Xeon).", "HSE06 band edges of a bulk crystal in our DFT code (40 atoms): 41 s on 60 vCPUs (AMD EPYC).", "r²SCAN+rVV10 relaxation of a slab in our DFT code, 5 runs (48 to 168 atoms): 55 to 596 s each on 16 vCPUs (AMD EPYC, Intel Xeon).", "r²SCAN+rVV10 single point of a slab in our DFT code, 5 runs (48 to 168 atoms): 28 to 807 s each on 16 vCPUs (AMD EPYC)."]}